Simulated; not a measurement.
{"property": "how strain changes a point defect's energies", "host": "zircon-type HfSiO4", "formula": "HfSiO4", "defect": "P on a site of Si paired with Ti on a site of Hf", "symbol": "P_Si–Ti_Hf", "method": "Plane-wave PAW DFT, in a supercell of 180 sites with one k-point away from Γ, Gaussian smearing of 0.01 eV and no symmetry, at 0 K and without vibrations, dispersion or spin–orbit coupling. Each charge starts from its own lowest site, structure and spin, which a search of many sites, rebonded shapes and random moves had found in r²SCAN and HSE06, without strain and with an older build. HSE06 relaxed the atoms to 0.005 eV/Å without strain, and to 0.01 at each strain of the series. DD-r²SCAN and r²SCAN each moved the atoms again, without strain. Each method has its own lattice and elastic constants, and its cutoff's middle is 510 eV in HSE06, 570 eV in DD-r²SCAN and 570 eV in r²SCAN. DD-r²SCAN is a dielectric-dependent global hybrid on r²SCAN, whose 26.9% of exact exchange is the inverse of r²SCAN's optical permittivity. Each relaxed cell was searched for lower electronic states, with an open shell's net spin held. A strained one starts from the unstrained structure and magnetic order, so another form may come lower under strain. Dipoles come from the stress less the perfect supercell's, averaged over the defect's own symmetry. Charged formation energies have Kumagai and Oba's correction, with r²SCAN's static permittivity and its slope in the strain. Their dipoles take the band edge's own slope, in place of the program's estimated offset.", "known_error": "Against measurements, and as a share of their mean size, HSE06 missed the volumes of 12 dopants in Si, Ge, GaAs and diamond by 20% on average, the pressure shifts of 16 levels in Si, Ge, GaAs and InP by 19%, and the traceless dipoles of 6 defects in Si and diamond by 26%, with every clear sign right. Most of those levels' shifts are largely the band's own. No other host was checked, and so no oxide or nitride.", "definitions": "Strain and stress are positive in tension. The conventional cell's a lies along x and its b in the plane of x and y, and tensors are listed as xx, yy, zz, yz, xz and xy. The elastic dipole is minus the formation energy's slope in the strain, with the atoms' chemical potentials fixed. The relaxation volume is that energy's slope in the pressure, where 1 Å³ is 6.24 meV/GPa. It's the crystal's change of volume at a fixed number of sites. An atom's listed neighbours are only its nearest, and may leave out bonds that are over about a tenth longer. A charged defect's values depend on where its electrons go, and have the Fermi level tied to the valence band's top unless they name the conduction band. Where a strain splits either edge, dipoles and slopes take its mean, while the series takes the highest valence state and the lowest conduction one. Under biaxial strain the crystal is a film on the named plane with a free face, and under uniaxial stress a bar along the named direction with free sides, both by linear elasticity. Slopes are for the printed orientation under each equivalent plane or direction. The series takes at each sign the one that lowers the energy most, as if the defect could turn. Each charge is oriented and turned by itself, so the difference of two charges' printed slopes needn't be a level's. The values hold only for the printed form and its copies under the host's symmetry. Any form on an unlike site or along an unlike bond wasn't strained, though it can lie close in energy and have slopes of the other sign.", "notes": ["By the search it can also take the charge -5, -3 and -2, at which it wasn't strained.", "All the methods share a supercell and k-point that needn't have the host's symmetry. Where an unpaired electron has nearly equal orbitals to choose from, that can pick one or turn the dipole.", "In r²SCAN the dipole of the charge 0 has other axes than in HSE06, so that state has turned or taken another distortion."], "host_crystal": {"space_group": "I4_1/amd", "a_b_c_Å": {"HSE06": [6.591, 6.591, 5.958], "DD-r²SCAN": [6.552, 6.552, 5.937], "r²SCAN": [6.581, 6.581, 5.971]}, "volume_per_atom_Å3": {"HSE06": 10.78, "DD-r²SCAN": 10.62, "r²SCAN": 10.78}, "bulk_modulus_GPa": {"HSE06": 231, "DD-r²SCAN": 248, "r²SCAN": 235}, "elastic_constants_in_HSE06_GPa": {"C11": 438, "C12": 66, "C13": 155, "C33": 507, "C44": 116, "C66": 53}, "band_gap_eV": {"HSE06": 7.24, "DD-r²SCAN": 8.67, "r²SCAN": 5.99}, "gap_under_pressure_meV_per_GPa": {"HSE06": 24.6, "DD-r²SCAN": 24.3, "r²SCAN": 24.8}, "dipole_to_add_per_unit_charge_for_the_conduction_band_in_HSE06_eV": [5.8, 5.8, 5.3, 0.0, 0.0, 0.0]}, "states": [{"charge": 1, "net_spin_μB": 0, "structure_in_HSE06": {"point_group_within_0.1_Å": "mm2", "in_words": "One P has 4 O at 1.52 to 1.54 Å, and lies on a site of Si, which in the perfect crystal has 4 neighbours at a mean 1.62 Å. One Ti has 6 O at 2.00 to 2.10 Å, 2 O at 2.44 Å and 1 Si at 2.85 Å, and lies on a site of Hf, which in the perfect crystal has 8 neighbours at a mean 2.19 Å.", "nearest_atoms_Å": ["Ti 0.00 0.00 -1.55", "P 0.00 0.00 1.55", "O -1.18 0.00 0.59", "O 1.18 0.00 0.59", "O 0.00 -1.17 2.56", "O 0.00 1.17 2.56", "O -1.98 0.00 -1.81", "O 1.98 0.00 -1.81", "O 0.00 -1.96 -1.00", "O 0.00 1.96 -1.00", "O 0.00 -1.18 -3.29", "O 0.00 1.18 -3.29", "Si 0.00 0.00 -4.41"]}, "Bader_charges_and_volumes_in_HSE06": "P +3.89 e and 2.7 Å³; Ti +2.51 e and 7.0 Å³; the perfect host's Hf +2.85 e and 9.4 Å³; the perfect host's O -1.54 e and 13.1 Å³; the perfect host's Si +3.30 e and 2.8 Å³", "elastic_dipole_eV": {"HSE06": [-12.3, -12.9, -12.5, 0.0, 0.0, 0.0], "DD-r²SCAN": [-13.2, -14.0, -13.1, 0.0, 0.0, 0.0], "r²SCAN": [-11.7, -12.2, -12.1, 0.0, 0.0, 0.0]}, "relaxation_volume_Å3": {"HSE06": -8.7, "DD-r²SCAN": -8.7, "r²SCAN": -8.2}, "relaxation_volume_with_the_Fermi_level_at_the_conduction_band_Å3": {"HSE06": -4.8, "DD-r²SCAN": -4.8, "r²SCAN": -4.2}, "slopes_of_the_formation_energy": {"meV_per_%_of_biaxial_strain": {"(0 0 1)": {"HSE06": 175, "DD-r²SCAN": 192, "r²SCAN": 164}}, "meV_per_%_of_strain_under_uniaxial_stress": {"[1 0 0]": {"HSE06": 80, "DD-r²SCAN": 87, "r²SCAN": 75}, "[0 1 0]": {"HSE06": 86, "DD-r²SCAN": 95, "r²SCAN": 80}}}}, {"charge": 0, "net_spin_μB": 1, "structure_in_HSE06": {"point_group_within_0.04_Å": "mm2", "in_words": "One P has 4 O at 1.51 to 1.55 Å, and lies on a site of Si, which in the perfect crystal has 4 neighbours at a mean 1.62 Å. One Ti has 6 O at 2.08 to 2.13 Å and 1 Si at 2.81 Å, and lies 0.21 Å from a site of Hf, which in the perfect crystal has 8 neighbours at a mean 2.19 Å. The largest moments, in μB, are 0.90 on Ti.", "nearest_atoms_Å": ["Ti 0.00 0.00 -1.61", "P 0.00 0.00 1.61", "O -1.22 0.00 0.71", "O 1.21 0.00 0.71", "O 0.00 -1.17 2.63", "O 0.00 1.17 2.63", "O -2.08 0.00 -1.75", "O 2.08 0.00 -1.75", "O 0.00 -2.02 -1.01", "O 0.00 2.02 -1.01", "O 0.00 -1.22 -3.36", "O 0.00 1.22 -3.36", "Si 0.00 0.00 -4.42"]}, "Bader_charges_and_volumes_in_HSE06": "P +3.90 e and 2.6 Å³; Ti +2.17 e and 8.1 Å³", "elastic_dipole_eV": {"HSE06": [-4.0, -6.9, -4.1, 0.0, 0.0, 0.0], "DD-r²SCAN": [-4.3, -7.5, -4.5, 0.0, 0.0, 0.0], "r²SCAN": [-3.4, -3.7, -8.1, 0.0, 0.0, 0.0]}, "relaxation_volume_Å3": {"HSE06": -3.6, "DD-r²SCAN": -3.6, "r²SCAN": -3.1}, "slopes_of_the_formation_energy": {"meV_per_%_of_biaxial_strain": {"(0 0 1)": {"HSE06": 85, "DD-r²SCAN": 91, "r²SCAN": 20}}, "meV_per_%_of_strain_under_uniaxial_stress": {"[1 0 0]": {"HSE06": 25, "DD-r²SCAN": 26, "r²SCAN": 8}, "[0 1 0]": {"HSE06": 55, "DD-r²SCAN": 60, "r²SCAN": 11}}}}, {"charge": -1, "net_spin_μB": 2, "structure_in_HSE06": {"point_group_within_0.04_Å": "m", "in_words": "One P has 4 O at 1.50 to 1.56 Å, and lies on a site of Si, which in the perfect crystal has 4 neighbours at a mean 1.62 Å. One Ti has 6 O at 2.13 to 2.26 Å, 1 O at 2.45 Å and 1 Si at 2.85 Å, and lies 0.17 Å from a site of Hf, which in the perfect crystal has 8 neighbours at a mean 2.19 Å. The host's other largest moves are O by 0.32 Å. The largest moments, in μB, are 1.71 on Ti.", "nearest_atoms_Å": ["Ti -0.05 0.00 -1.58", "P 0.05 0.00 1.58", "O 1.32 0.00 0.79", "O -1.13 0.00 0.62", "O 0.00 -1.17 2.60", "O 0.00 1.17 2.60", "O -2.17 0.00 -1.77", "O 0.04 -2.12 -1.04", "O 0.04 2.12 -1.04", "O 2.17 0.00 -1.75", "O 0.03 -1.26 -3.45", "O 0.03 1.26 -3.45", "Si 0.02 0.00 -4.43"]}, "Bader_charges_and_volumes_in_HSE06": "P +3.90 e and 2.7 Å³; Ti +1.65 e and 9.9 Å³", "elastic_dipole_eV": {"HSE06": [5.8, 4.3, 3.8, 0.0, 1.3, 0.0], "DD-r²SCAN": [5.9, 4.5, 3.8, 0.0, 1.4, 0.0], "r²SCAN": [5.2, 3.4, 3.0, 0.0, 1.3, 0.0]}, "relaxation_volume_Å3": {"HSE06": 3.3, "DD-r²SCAN": 3.1, "r²SCAN": 2.7}, "relaxation_volume_with_the_Fermi_level_at_the_conduction_band_Å3": {"HSE06": -0.6, "DD-r²SCAN": -0.8, "r²SCAN": -1.2}, "slopes_of_the_formation_energy": {"meV_per_%_of_biaxial_strain": {"(0 0 1)": {"HSE06": -77, "DD-r²SCAN": -80, "r²SCAN": -68}}, "meV_per_%_of_strain_under_uniaxial_stress": {"[1 0 0]": {"HSE06": -44, "DD-r²SCAN": -45, "r²SCAN": -42}, "[0 1 0]": {"HSE06": -29, "DD-r²SCAN": -30, "r²SCAN": -23}}}}], "levels": [{"transition": "(+1/0)", "above_the_valence_band_eV": {"HSE06": 3.36, "DD-r²SCAN": 3.91, "r²SCAN": 3.05}, "growth_of_its_distance_from_the_valence_band_meV_per_GPa": {"HSE06": 32, "DD-r²SCAN": 32, "r²SCAN": 32}, "growth_of_its_distance_from_the_conduction_band_meV_per_GPa": {"HSE06": -7, "DD-r²SCAN": -8, "r²SCAN": -7}}, {"transition": "(0/-1)", "above_the_valence_band_eV": {"HSE06": 5.89, "DD-r²SCAN": 6.61, "r²SCAN": 5.04}, "growth_of_its_distance_from_the_valence_band_meV_per_GPa": {"HSE06": 43, "DD-r²SCAN": 42, "r²SCAN": 37}, "growth_of_its_distance_from_the_conduction_band_meV_per_GPa": {"HSE06": -18, "DD-r²SCAN": -18, "r²SCAN": -12}}], "agreement_of_the_methods": "Each of the defect's volumes and slopes has 3 methods. Of the 18 that aren't close to zero, they agree on every sign, and their range is a median 15% of the largest size. They agree on the order of the charges' volumes.", "series_in_HSE06": {"hydrostatic_pressure": {"volume_change_%": [-1.5, 0.0, 1.5], "pressure_GPa": [3.61, 0.0, -3.33], "band_gap_eV": [7.323, 7.238, 7.152], "charge_+1": {"change_in_formation_energy_meV": [-192, 0, 181], "the_same_at_the_conduction_band_meV": [-108, 0, 95], "mean_distance_from_P_to_its_4_nearest_O_Å": [1.53, 1.534, 1.538], "mean_distance_from_Ti_to_its_6_nearest_O_Å": [2.034, 2.044, 2.054]}, "charge_0": {"change_in_formation_energy_meV": [-84, 0, 72], "mean_distance_from_P_to_its_4_nearest_O_Å": [1.527, 1.531, 1.535], "mean_distance_from_Ti_to_its_6_nearest_O_Å": [2.092, 2.106, 2.121]}, "charge_-1": {"change_in_formation_energy_meV": [63, 0, -80], "mean_distance_from_P_to_its_4_nearest_O_Å": [1.528, 1.532, 1.536], "mean_distance_from_Ti_to_its_6_nearest_O_Å": [2.191, 2.21, 2.23]}, "(+1/0)_above_the_valence_band_eV": [3.465, 3.357, 3.247], "(0/-1)_above_the_valence_band_eV": [6.033, 5.886, 5.735]}, "biaxial_strain_on_(0 0 1)": {"strain_%": [-2.0, -1.0, 0.0, 1.0, 2.0], "stress_GPa": [-9.11, -4.33, 0.0, 3.88, 7.31], "volume_change_per_unit_strain": 1.39, "band_gap_eV": [7.374, 7.32, 7.238, 7.15, 7.062], "rise_of_the_valence_top_beyond_its_mean_slope_meV": [-2, 1, 0, 5, 11], "charge_+1": {"change_in_formation_energy_meV": [-420, -190, 0, 160, 286], "the_same_at_the_conduction_band_meV": [-284, -108, 0, 72, 109], "mean_distance_from_P_to_its_4_nearest_O_Å": [1.527, 1.531, 1.534, 1.537, 1.54], "mean_distance_from_Ti_to_its_6_nearest_O_Å": [2.01, 2.026, 2.044, 2.063, 2.083]}, "charge_0": {"change_in_formation_energy_meV": [-215, -96, 0, 73, 125], "mean_distance_from_P_to_its_4_nearest_O_Å": [1.524, 1.528, 1.531, 1.534, 1.537], "mean_distance_from_Ti_to_its_6_nearest_O_Å": [2.073, 2.089, 2.106, 2.124, 2.142]}, "charge_-1": {"change_in_formation_energy_meV": [102, 62, 0, -93, -211], "mean_distance_from_P_to_its_4_nearest_O_Å": [1.524, 1.528, 1.532, 1.535, 1.538], "mean_distance_from_Ti_to_its_6_nearest_O_Å": [2.166, 2.188, 2.21, 2.233, 2.256]}, "(+1/0)_above_the_valence_band_eV": [3.561, 3.451, 3.357, 3.27, 3.196], "(0/-1)_above_the_valence_band_eV": [6.203, 6.044, 5.886, 5.72, 5.55]}, "uniaxial_stress_along_[1 0 0]_unless_another_is_named": {"strain_%": [-1.0, 0.0, 1.0], "stress_GPa": [-4.05, 0.0, 3.74], "volume_change_per_unit_strain": 0.66, "band_gap_eV": [7.277, 7.238, 7.197], "charge_+1": {"direction": ["[0 1 0]", null, "[1 0 0]"], "change_in_formation_energy_meV": [-94, 0, 75], "the_same_at_the_conduction_band_meV": [-56, 0, 34], "mean_distance_from_P_to_its_4_nearest_O_Å": [1.533, 1.534, 1.536], "mean_distance_from_Ti_to_its_6_nearest_O_Å": [2.032, 2.044, 2.05]}, "charge_0": {"direction": ["[0 1 0]", null, "[1 0 0]"], "change_in_formation_energy_meV": [-61, 0, 21], "mean_distance_from_P_to_its_4_nearest_O_Å": [1.53, 1.531, 1.533], "mean_distance_from_Ti_to_its_6_nearest_O_Å": [2.097, 2.106, 2.114]}, "charge_-1": {"direction": ["[0 1 0]", null, "[1 0 0]"], "change_in_formation_energy_meV": [22, 0, -50], "mean_distance_from_P_to_its_4_nearest_O_Å": [1.531, 1.532, 1.534], "mean_distance_from_Ti_to_its_6_nearest_O_Å": [2.198, 2.21, 2.219]}, "(+1/0)_above_the_valence_band_eV": [3.389, 3.357, 3.303], "(0/-1)_above_the_valence_band_eV": [5.97, 5.886, 5.814]}}, "run_times": ["HSE06 relaxation and search for lower states of the perfect supercell, in the DFT code (180 atoms): 38 s on one H200.", "HSE06 relaxation and search for lower states, in the DFT code, 3 runs (180 atoms): 43 to 61 s each on one H100.", "HSE06 relaxations and searches for lower states under strain of the perfect supercell, in the DFT code, 4 runs (180 atoms): 69 to 143 s each on one H200.", "HSE06 relaxations and searches for lower states under strain, in the DFT code, 3 runs (180 atoms): 303 to 352 s each on one H100.", "DD-r²SCAN relaxation and search for lower states of the perfect supercell, in the DFT code (180 atoms): 55 s on one H200.", "DD-r²SCAN relaxation and search for lower states, in the DFT code, 3 runs (180 atoms): 64 to 80 s each on one H100.", "r²SCAN relaxation and search for lower states of the perfect supercell, in the DFT code (180 atoms): 201 s on 16 vCPUs (AMD EPYC).", "r²SCAN relaxation and search for lower states, in the DFT code, 3 runs (180 atoms): 334 to 489 s each on 16 vCPUs (AMD EPYC 9755, Intel Xeon 6975P-C)."]}